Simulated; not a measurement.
{"series": "Reactions with H2 in the gas: hydrogenolysis, by its H–H, at a precursor's CH3", "what_changes": "the precursor, which may be a fragment of one or the product of its earlier exchanges, and may never have been made", "about": "These values are gathered from the members' own records, and the series may have further members that aren't given here. A pair of members is compared in the methods that have both. The methods disagree on it if two put it in opposite orders, each by more than any stated margin, and it's otherwise too close to tell if one is within that margin. Signs are counted likewise. A percentage is null where the mean size is within the margin. Agreement between methods doesn't show that they're right.", "quantities": [{"quantity": "the reaction's enthalpy at 298 K, in kJ/mol", "methods_and_checks": ["Single points in def2-TZVPD in PySCF, on ωB97X-D3(BJ) structures (or in a few cases ωB97X-V's) that the learned potential OrbMol-v2 proposed, with harmonic thermal terms. Each is one reaction of free molecules in the gas, which was listed by rule, and the pair may react faster in another way. Against measurements on small molecules, ωB97M-V missed three of our five marks. Its reaction enthalpies are off by 7 kJ/mol on average (8%) in 27 cases with no transition metal, which passed, and by 20 (24%) in 14 with one, which missed. Its 16 rates of abstraction are off threefold on average, which passed. Its 12 other rates are off twentyfold, and their changes between like cases by 106%, which missed. The worst are its only two of transition metals: Ti(NMe2)4 with NH3 is ten million times too slow, for no known reason, and Fe(CO)4 with H2, which changes spin, 20,000 times too fast. Its 20 activation energies are off by 7 kJ/mol (42%), which missed. In that order CCSD(T), which lacks that Ti case, is off by 6%, 16%, elevenfold, eightfold and 21%. Four more cases have no calculated rate. Nearly all the rates are of silanes and germanes, and none is of Mo, W, Ru, Rh or Ir, nor of an exchange between centres, a silylation, an addition to an oxo or a transfer of O."], "members": [{"member": "AlH(CH3)2 + H2 → AlH2(CH3) + CH4", "ωB97M-V": -13.0, "PW6B95-D3(BJ)": -14.6, "PBE0-D3(BJ)": -13.6, "r²SCAN-D4": -9.7}, {"member": "AlH(CH3)Cl + H2 → AlH2Cl + CH4", "ωB97M-V": -7.7, "PW6B95-D3(BJ)": -9.2, "PBE0-D3(BJ)": -8.0, "r²SCAN-D4": -4.3}, {"member": "AlH(CH3CH(CH3)O)(CH3) + H2 → AlH2(CH3CH(CH3)O) + CH4", "ωB97M-V": -9.9, "PW6B95-D3(BJ)": -11.7, "PBE0-D3(BJ)": -10.6, "r²SCAN-D4": -6.8}, {"member": "AlH2(CH3) + H2 → AlH3 + CH4", "ωB97M-V": -13.0, "PW6B95-D3(BJ)": -14.3, "PBE0-D3(BJ)": -13.3, "r²SCAN-D4": -9.4}, {"member": "BH(CH3)2 + H2 → BH2CH3 + CH4", "ωB97M-V": -1.9, "PW6B95-D3(BJ)": -3.4, "PBE0-D3(BJ)": -0.7, "r²SCAN-D4": 1.7}, {"member": "BH2CH3 + H2 → BH3 + CH4", "ωB97M-V": -1.2, "PW6B95-D3(BJ)": -1.5, "PBE0-D3(BJ)": 0.8, "r²SCAN-D4": 3.2}, {"member": "GaH(CH3)2 + H2 → GaH2(CH3) + CH4", "ωB97M-V": -25.4, "PW6B95-D3(BJ)": -26.3, "PBE0-D3(BJ)": -25.7, "r²SCAN-D4": -23.1}, {"member": "GaH2(CH3) + H2 → GaH3 + CH4", "ωB97M-V": -25.4, "PW6B95-D3(BJ)": -25.8, "PBE0-D3(BJ)": -25.3, "r²SCAN-D4": -22.8}, {"member": "InH(CH3)2 + H2 → InH2(CH3) + CH4", "ωB97M-V": -38.3, "PW6B95-D3(BJ)": -38.5, "PBE0-D3(BJ)": -38.8, "r²SCAN-D4": -36.7}, {"member": "InH2(CH3) + H2 → InH3 + CH4", "ωB97M-V": -38.4, "PW6B95-D3(BJ)": -38.4, "PBE0-D3(BJ)": -38.7, "r²SCAN-D4": -36.5}, {"member": "PtH(CH3)(CO)2 + H2 → PtH2(CO)2 + CH4", "ωB97M-V": -68.2, "PW6B95-D3(BJ)": -66.6, "PBE0-D3(BJ)": -66.4, "r²SCAN-D4": -63.1}, {"member": "PtH(CH3)(cod) + H2 → PtH2(cod) + CH4 (cod is 1,5-cyclooctadiene, C8H12)", "ωB97M-V": -59.4, "PW6B95-D3(BJ)": -58.9, "PBE0-D3(BJ)": -58.4, "r²SCAN-D4": -55.4}, {"member": "PtH(CH3)2Cp + H2 → PtH2(CH3)Cp + CH4 (Cp is cyclopentadienyl, C5H5)", "note": "Its own record has doubts.", "ωB97M-V": -80.1, "PW6B95-D3(BJ)": -78.4, "PBE0-D3(BJ)": -79.6, "r²SCAN-D4": -76.0}, {"member": "PtH(MeCp)(CH3)2 + H2 → PtH2(MeCp)(CH3) + CH4 (MeCp is methylcyclopentadienyl, C6H7)", "note": "Its own record has doubts.", "ωB97M-V": -80.1, "PW6B95-D3(BJ)": -78.6, "PBE0-D3(BJ)": -79.8, "r²SCAN-D4": -76.2}, {"member": "PtH2(CH3)Cp + H2 → PtH3Cp + CH4 (Cp is cyclopentadienyl, C5H5)", "ωB97M-V": -86.5, "PW6B95-D3(BJ)": -84.0, "PBE0-D3(BJ)": -85.1, "r²SCAN-D4": -81.8}, {"member": "PtH2(MeCp)(CH3) + H2 → PtH3(MeCp) + CH4 (MeCp is methylcyclopentadienyl, C6H7)", "note": "Its own record has doubts.", "ωB97M-V": -82.5, "PW6B95-D3(BJ)": -80.1, "PBE0-D3(BJ)": -81.6, "r²SCAN-D4": -78.5}, {"member": "SiH(CH3)2(N(CH3)2) + H2 → SiH2(CH3)(N(CH3)2) + CH4", "ωB97M-V": -9.5, "PW6B95-D3(BJ)": -13.2, "PBE0-D3(BJ)": -10.9, "r²SCAN-D4": -8.1}, {"member": "SiH(CH3)3 + H2 → SiH2(CH3)2 + CH4", "ωB97M-V": -11.9, "PW6B95-D3(BJ)": -15.3, "PBE0-D3(BJ)": -13.0, "r²SCAN-D4": -10.5}, {"member": "SiH2(CH3)(N(CH3)2) + H2 → SiH3N(CH3)2 + CH4", "ωB97M-V": -10.1, "PW6B95-D3(BJ)": -13.1, "PBE0-D3(BJ)": -10.8, "r²SCAN-D4": -8.6}, {"member": "SiH2(CH3)2 + H2 → SiH3CH3 + CH4", "ωB97M-V": -14.0, "PW6B95-D3(BJ)": -16.7, "PBE0-D3(BJ)": -14.7, "r²SCAN-D4": -12.4}, {"member": "SiH2ClCH3 + H2 → SiH3Cl + CH4", "ωB97M-V": -4.9, "PW6B95-D3(BJ)": -7.4, "PBE0-D3(BJ)": -5.3, "r²SCAN-D4": -2.9}, {"member": "SiH3CH3 + H2 → SiH4 + CH4", "ωB97M-V": -16.7, "PW6B95-D3(BJ)": -18.6, "PBE0-D3(BJ)": -16.8, "r²SCAN-D4": -14.8}, {"member": "SiHCl(CH3)2 + H2 → SiH2ClCH3 + CH4", "ωB97M-V": -4.4, "PW6B95-D3(BJ)": -7.7, "PBE0-D3(BJ)": -5.3, "r²SCAN-D4": -2.8}, {"member": "SnH(CH3)3 + H2 → SnH2(CH3)2 + CH4", "ωB97M-V": -34.2, "PW6B95-D3(BJ)": -35.8, "PBE0-D3(BJ)": -35.2, "r²SCAN-D4": -33.4}, {"member": "SnH2(CH3)2 + H2 → SnH3(CH3) + CH4", "ωB97M-V": -35.3, "PW6B95-D3(BJ)": -36.5, "PBE0-D3(BJ)": -36.0, "r²SCAN-D4": -34.3}, {"member": "SnH3(CH3) + H2 → SnH4 + CH4", "ωB97M-V": -36.4, "PW6B95-D3(BJ)": -37.1, "PBE0-D3(BJ)": -36.8, "r²SCAN-D4": -35.1}, {"member": "TaH(CH3)2Cl2 + H2 → TaH2(CH3)Cl2 + CH4", "ωB97M-V": -9.3, "PW6B95-D3(BJ)": -10.0, "PBE0-D3(BJ)": -8.7, "r²SCAN-D4": -4.6}, {"member": "TaH2(CH3)Cl2 + H2 → TaH3Cl2 + CH4", "ωB97M-V": -21.5, "PW6B95-D3(BJ)": -16.1, "PBE0-D3(BJ)": -17.8, "r²SCAN-D4": -7.6}, {"member": "TiH(CH3)Cp2 + H2 → TiH2Cp2 + CH4 (Cp is cyclopentadienyl, C5H5)", "note": "Its own record has doubts.", "ωB97M-V": -45.2, "PW6B95-D3(BJ)": -41.7, "PBE0-D3(BJ)": -46.3, "r²SCAN-D4": -37.3}, {"member": "WH(CH3)5 + H2 → WH2(CH3)4 + CH4", "ωB97M-V": -65.6, "PW6B95-D3(BJ)": -66.0, "PBE0-D3(BJ)": -68.9, "r²SCAN-D4": -63.4}, {"member": "WH2(CH3)4 + H2 → WH3(CH3)3 + CH4", "ωB97M-V": -74.1, "PW6B95-D3(BJ)": -73.7, "PBE0-D3(BJ)": -76.1, "r²SCAN-D4": -70.5}], "agreement": {"margin": 4.0, "all methods": {"on_each_member's_sign": {"agree": 27, "disagree": 0, "too_close_to_tell": 4}, "on_each_pair's_order": {"agree": 384, "disagree": 2, "too_close_to_tell": 79}}, "PW6B95-D3(BJ) against ωB97M-V": {"on_each_member's_sign": {"agree": 29, "disagree": 0, "too_close_to_tell": 2}, "on_each_pair's_order": {"agree": 393, "disagree": 0, "too_close_to_tell": 72}, "mean_difference": -0.487, "mean_absolute_difference_as_percent_of_the_mean_size": 5.3, "mean_absolute_difference_in_changes_between_members_as_percent_of_their_mean_size": 7.6}, "PBE0-D3(BJ) against ωB97M-V": {"on_each_member's_sign": {"agree": 29, "disagree": 0, "too_close_to_tell": 2}, "on_each_pair's_order": {"agree": 399, "disagree": 0, "too_close_to_tell": 66}, "mean_difference": -0.106, "mean_absolute_difference_as_percent_of_the_mean_size": 3.0, "mean_absolute_difference_in_changes_between_members_as_percent_of_their_mean_size": 4.5}, "r²SCAN-D4 against ωB97M-V": {"on_each_member's_sign": {"agree": 27, "disagree": 0, "too_close_to_tell": 4}, "on_each_pair's_order": {"agree": 388, "disagree": 2, "too_close_to_tell": 75}, "mean_difference": 3.3, "mean_absolute_difference_as_percent_of_the_mean_size": 10.0, "mean_absolute_difference_in_changes_between_members_as_percent_of_their_mean_size": 7.5}}}, {"quantity": "the enthalpy of the fastest path's highest saddle over the free reactants at 298 K, in kJ/mol", "methods_and_checks": ["Single points in def2-TZVPD in PySCF, on ωB97X-D3(BJ) structures (or in a few cases ωB97X-V's) that the learned potential OrbMol-v2 proposed, with harmonic thermal terms. Each is one reaction of free molecules in the gas, which was listed by rule, and the pair may react faster in another way. Against measurements on small molecules, ωB97M-V missed three of our five marks. Its reaction enthalpies are off by 7 kJ/mol on average (8%) in 27 cases with no transition metal, which passed, and by 20 (24%) in 14 with one, which missed. Its 16 rates of abstraction are off threefold on average, which passed. Its 12 other rates are off twentyfold, and their changes between like cases by 106%, which missed. The worst are its only two of transition metals: Ti(NMe2)4 with NH3 is ten million times too slow, for no known reason, and Fe(CO)4 with H2, which changes spin, 20,000 times too fast. Its 20 activation energies are off by 7 kJ/mol (42%), which missed. In that order CCSD(T), which lacks that Ti case, is off by 6%, 16%, elevenfold, eightfold and 21%. Four more cases have no calculated rate. Nearly all the rates are of silanes and germanes, and none is of Mo, W, Ru, Rh or Ir, nor of an exchange between centres, a silylation, an addition to an oxo or a transfer of O."], "members": [{"member": "AlH(CH3)2 + H2 → AlH2(CH3) + CH4", "ωB97M-V": 111.3, "PW6B95-D3(BJ)": 105.5, "PBE0-D3(BJ)": 92.4, "r²SCAN-D4": 89.3}, {"member": "AlH(CH3)Cl + H2 → AlH2Cl + CH4", "ωB97M-V": 125.8, "PW6B95-D3(BJ)": 120.2, "PBE0-D3(BJ)": 106.4, "r²SCAN-D4": 103.2}, {"member": "AlH(CH3CH(CH3)O)(CH3) + H2 → AlH2(CH3CH(CH3)O) + CH4", "ωB97M-V": 134.4, "PW6B95-D3(BJ)": 128.9, "PBE0-D3(BJ)": 114.9, "r²SCAN-D4": 111.4}, {"member": "AlH2(CH3) + H2 → AlH3 + CH4", "ωB97M-V": 110.4, "PW6B95-D3(BJ)": 104.2, "PBE0-D3(BJ)": 91.1, "r²SCAN-D4": 87.8}, {"member": "BH(CH3)2 + H2 → BH2CH3 + CH4", "ωB97M-V": 99.9, "PW6B95-D3(BJ)": 93.1, "PBE0-D3(BJ)": 78.6, "r²SCAN-D4": 83.7}, {"member": "BH2CH3 + H2 → BH3 + CH4", "ωB97M-V": 74.3, "PW6B95-D3(BJ)": 66.0, "PBE0-D3(BJ)": 51.4, "r²SCAN-D4": 55.3}, {"member": "GaH(CH3)2 + H2 → GaH2(CH3) + CH4", "ωB97M-V": 134.8, "PW6B95-D3(BJ)": 131.1, "PBE0-D3(BJ)": 117.3, "r²SCAN-D4": 112.6}, {"member": "GaH2(CH3) + H2 → GaH3 + CH4", "ωB97M-V": 132.6, "PW6B95-D3(BJ)": 128.5, "PBE0-D3(BJ)": 114.7, "r²SCAN-D4": 109.3}, {"member": "InH(CH3)2 + H2 → InH2(CH3) + CH4", "ωB97M-V": 143.4, "PW6B95-D3(BJ)": 140.5, "PBE0-D3(BJ)": 127.3, "r²SCAN-D4": 122.9}, {"member": "InH2(CH3) + H2 → InH3 + CH4", "ωB97M-V": 143.9, "PW6B95-D3(BJ)": 141.0, "PBE0-D3(BJ)": 127.8, "r²SCAN-D4": 123.5}, {"member": "PtH(CH3)(cod) + H2 → PtH2(cod) + CH4 (cod is 1,5-cyclooctadiene, C8H12)", "ωB97M-V": 99.3, "PW6B95-D3(BJ)": 113.5, "PBE0-D3(BJ)": 93.0, "r²SCAN-D4": 93.6}, {"member": "PtH(CH3)2Cp + H2 → PtH2(CH3)Cp + CH4 (Cp is cyclopentadienyl, C5H5)", "note": "Its own record has doubts.", "ωB97M-V": 194.8, "PW6B95-D3(BJ)": 194.1, "PBE0-D3(BJ)": 172.6, "r²SCAN-D4": 165.6}, {"member": "PtH(MeCp)(CH3)2 + H2 → PtH2(MeCp)(CH3) + CH4 (MeCp is methylcyclopentadienyl, C6H7)", "note": "Its own record has doubts.", "ωB97M-V": 186.2, "PW6B95-D3(BJ)": 187.2, "PBE0-D3(BJ)": 164.7, "r²SCAN-D4": 159.2}, {"member": "PtH2(MeCp)(CH3) + H2 → PtH3(MeCp) + CH4 (MeCp is methylcyclopentadienyl, C6H7)", "note": "Its own record has doubts.", "ωB97M-V": 191.0, "PW6B95-D3(BJ)": 190.8, "PBE0-D3(BJ)": 168.6, "r²SCAN-D4": 162.1}, {"member": "SiH(CH3)2(N(CH3)2) + H2 → SiH2(CH3)(N(CH3)2) + CH4", "ωB97M-V": 271.1, "PW6B95-D3(BJ)": 262.5, "PBE0-D3(BJ)": 249.9, "r²SCAN-D4": 251.4}, {"member": "SiH(CH3)3 + H2 → SiH2(CH3)2 + CH4", "ωB97M-V": 295.1, "PW6B95-D3(BJ)": 289.2, "PBE0-D3(BJ)": 275.2, "r²SCAN-D4": 276.7}, {"member": "SiH2(CH3)(N(CH3)2) + H2 → SiH3N(CH3)2 + CH4", "ωB97M-V": 272.6, "PW6B95-D3(BJ)": 263.9, "PBE0-D3(BJ)": 251.3, "r²SCAN-D4": 252.5}, {"member": "SiH2(CH3)2 + H2 → SiH3CH3 + CH4", "ωB97M-V": 299.5, "PW6B95-D3(BJ)": 293.8, "PBE0-D3(BJ)": 279.7, "r²SCAN-D4": 281.2}, {"member": "SiH2ClCH3 + H2 → SiH3Cl + CH4", "ωB97M-V": 276.0, "PW6B95-D3(BJ)": 269.5, "PBE0-D3(BJ)": 255.9, "r²SCAN-D4": 258.1}, {"member": "SiH3CH3 + H2 → SiH4 + CH4", "ωB97M-V": 305.1, "PW6B95-D3(BJ)": 299.4, "PBE0-D3(BJ)": 285.1, "r²SCAN-D4": 286.8}, {"member": "SiHCl(CH3)2 + H2 → SiH2ClCH3 + CH4", "ωB97M-V": 280.3, "PW6B95-D3(BJ)": 273.7, "PBE0-D3(BJ)": 260.5, "r²SCAN-D4": 262.7}, {"member": "SnH(CH3)3 + H2 → SnH2(CH3)2 + CH4", "ωB97M-V": 271.9, "PW6B95-D3(BJ)": 266.3, "PBE0-D3(BJ)": 253.3, "r²SCAN-D4": 251.0}, {"member": "SnH2(CH3)2 + H2 → SnH3(CH3) + CH4", "ωB97M-V": 280.2, "PW6B95-D3(BJ)": 274.6, "PBE0-D3(BJ)": 261.4, "r²SCAN-D4": 259.5}, {"member": "SnH3(CH3) + H2 → SnH4 + CH4", "ωB97M-V": 289.7, "PW6B95-D3(BJ)": 284.0, "PBE0-D3(BJ)": 270.8, "r²SCAN-D4": 269.4}, {"member": "TaH(CH3)2Cl2 + H2 → TaH2(CH3)Cl2 + CH4", "ωB97M-V": 92.2, "PW6B95-D3(BJ)": 89.7, "PBE0-D3(BJ)": 76.8, "r²SCAN-D4": 84.3}, {"member": "TaH2(CH3)Cl2 + H2 → TaH3Cl2 + CH4", "ωB97M-V": 68.7, "PW6B95-D3(BJ)": 69.6, "PBE0-D3(BJ)": 57.0, "r²SCAN-D4": 65.6}, {"member": "TiH(CH3)Cp2 + H2 → TiH2Cp2 + CH4 (Cp is cyclopentadienyl, C5H5)", "note": "Its own record has doubts.", "ωB97M-V": 43.7, "PW6B95-D3(BJ)": 33.3, "PBE0-D3(BJ)": 19.6, "r²SCAN-D4": 23.3}, {"member": "WH(CH3)5 + H2 → WH2(CH3)4 + CH4", "ωB97M-V": 27.5, "PW6B95-D3(BJ)": 31.1, "PBE0-D3(BJ)": 21.6, "r²SCAN-D4": 27.6}, {"member": "WH2(CH3)4 + H2 → WH3(CH3)3 + CH4", "ωB97M-V": 49.3, "PW6B95-D3(BJ)": 52.7, "PBE0-D3(BJ)": 43.2, "r²SCAN-D4": 48.3}], "agreement": {"margin": 4.0, "all methods": {"on_each_member's_sign": {"agree": 29, "disagree": 0}, "on_each_pair's_order": {"agree": 385, "disagree": 4, "too_close_to_tell": 17}}, "PW6B95-D3(BJ) against ωB97M-V": {"on_each_member's_sign": {"agree": 29, "disagree": 0}, "on_each_pair's_order": {"agree": 387, "disagree": 2, "too_close_to_tell": 17}, "mean_difference": -3.69, "mean_absolute_difference_as_percent_of_the_mean_size": 3.1, "mean_absolute_difference_in_changes_between_members_as_percent_of_their_mean_size": 4.7}, "PBE0-D3(BJ) against ωB97M-V": {"on_each_member's_sign": {"agree": 29, "disagree": 0}, "on_each_pair's_order": {"agree": 387, "disagree": 1, "too_close_to_tell": 18}, "mean_difference": -18.0, "mean_absolute_difference_as_percent_of_the_mean_size": 10.4, "mean_absolute_difference_in_changes_between_members_as_percent_of_their_mean_size": 4.6}, "r²SCAN-D4 against ωB97M-V": {"on_each_member's_sign": {"agree": 29, "disagree": 0}, "on_each_pair's_order": {"agree": 386, "disagree": 4, "too_close_to_tell": 16}, "mean_difference": -18.2, "mean_absolute_difference_as_percent_of_the_mean_size": 10.5, "mean_absolute_difference_in_changes_between_members_as_percent_of_their_mean_size": 7.4}}}]}